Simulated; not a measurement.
{"series": "Single impacts of an atom at 50 eV on fluorinated monoclinic HfO₂(-111), with 18.3 F per nm², along the normal, aimed at point 1 of an evenly scattered sequence", "what_changes": "the projectile", "about": "These values are gathered from the members' own records, and the series may have further members that aren't given here. A pair of members is compared in the methods that have both. The methods disagree on it if two put it in opposite orders, each by more than any stated margin, and it's otherwise too close to tell if one is within that margin. Signs are counted likewise. A percentage is null where the mean size is within the margin. Agreement between methods doesn't show that they're right.", "quantities": [{"quantity": "the share of its energy that the projectile takes away, in %", "methods_and_checks": ["Each value is from one trajectory of a neutral atom into a slab at rest, by Born–Oppenheimer dynamics in VASP in the functional that is named. It hasn't been checked against measurements. The periodic cells are small, which can change what leaves and the damage. Such cells were tested against much larger ones with Ar, on a learned potential. Where either cell lost an atom off its top, both lost as many in about 70%. The counts of broken bonds differed by 28% of their mean. Bonds are judged by distance."], "members": [{"member": "Ne", "note": "In r²SCAN: The Ne is still trapped at the end, and once relaxed lies 1.5 Å beneath the host's top, 2.31 Å from the nearest F. Nothing leaves within 465 fs. Once relaxed, atoms of the slab that have moved by over 1 Å: 1 Hf, 3 O and 3 F (the deepest began 2.7 Å beneath the host's top), of which 2 took a like atom's place. The furthest move is 4.66 Å. Bonds between its remaining atoms that are broken: 8 Hf–O and 8 Hf–F. New ones: 7 Hf–O and 4 Hf–F (1.88 to 2.58 Å).", "r²SCAN": 0.0}, {"member": "Ar", "note": "In r²SCAN: The Ar is still trapped at the end, and once relaxed lies 1.5 Å beneath the host's top, 2.51 Å from the nearest O. Nothing leaves within 332 fs. Once relaxed, atoms of the slab that have moved by over 1 Å: 1 O (it began 1.7 Å beneath the host's top). The furthest move is 1.78 Å. Bonds between its remaining atoms that are broken: 4 Hf–O. New ones: 3 Hf–O (2.15 to 2.37 Å).", "r²SCAN": 0.0}, {"member": "Kr", "note": "In r²SCAN: The Kr is reflected, and keeps 3.49 eV (7.0% of its energy). Nothing else leaves within 550 fs. Once relaxed, atoms of the slab that have moved by over 1 Å: 1 F (it began 1.8 Å above the host's top). The furthest move is 1.08 Å. Bonds between its remaining atoms that are broken: 2 Hf–O and 1 Hf–F. New ones: 1 Hf–F (2.29 Å). Its own record lists a doubt.", "r²SCAN": 7.0}, {"member": "Xe", "note": "In r²SCAN: The Xe is reflected, and keeps 3.15 eV (6.3% of its energy). Nothing else leaves within 472 fs. Once relaxed, atoms of the slab that have moved by over 1 Å: 3 Hf, 4 O and 8 F (the deepest began 1.7 Å beneath the host's top), of which 1 took a like atom's place. The furthest move is 2.56 Å. Bonds between its remaining atoms that are broken: 8 Hf–F and 7 Hf–O. New ones: 5 Hf–O and 2 Hf–F (2.10 to 2.67 Å).", "r²SCAN": 6.3}]}, {"quantity": "the projectile's greatest depth beneath the host's highest atom, in Å", "methods_and_checks": ["Each value is from one trajectory of a neutral atom into a slab at rest, by Born–Oppenheimer dynamics in VASP in the functional that is named. It hasn't been checked against measurements."], "members": [{"member": "Ne", "r²SCAN": 2.74}, {"member": "Ar", "r²SCAN": 1.91}, {"member": "Kr", "note": "Its own record lists a doubt.", "r²SCAN": 0.33}, {"member": "Xe", "r²SCAN": 0.1}]}, {"quantity": "the greatest kinetic energy of any of the slab's atoms, in eV", "methods_and_checks": ["Each value is from one trajectory of a neutral atom into a slab at rest, by Born–Oppenheimer dynamics in VASP in the functional that is named. It hasn't been checked against measurements."], "members": [{"member": "Ne", "r²SCAN": 18.34}, {"member": "Ar", "r²SCAN": 9.48}, {"member": "Kr", "note": "Its own record lists a doubt.", "r²SCAN": 7.3}, {"member": "Xe", "r²SCAN": 9.34}]}, {"quantity": "the potential energy at the step with the greatest force on the projectile, in eV", "methods_and_checks": ["Single points in VASP on structures from one r²SCAN trajectory for each member, counted from the slab at rest and the projectile far away. All the methods share those structures, and what an impact leaves is partly chance, so their agreement doesn't make a jump between members a trend. No such energy has been checked against a measurement."], "members": [{"member": "Ne", "r²SCAN": 23.06, "r²SCAN+rVV10": 22.87, "PBEsol": 21.95, "RPBE": 23.71}, {"member": "Ar", "r²SCAN": 21.88, "r²SCAN+rVV10": 21.61, "PBEsol": 20.7, "RPBE": 23.06}, {"member": "Kr", "note": "Its own record lists a doubt.", "r²SCAN": 20.73, "r²SCAN+rVV10": 20.41, "PBEsol": 19.52, "RPBE": 21.92}, {"member": "Xe", "r²SCAN": 20.41, "r²SCAN+rVV10": 19.99, "PBEsol": 18.96, "RPBE": 21.44}], "agreement": {"margin": 0.2, "all methods": {"on_each_member's_sign": {"agree": 4, "disagree": 0}, "on_each_pair's_order": {"agree": 6, "disagree": 0}}, "r²SCAN+rVV10 against r²SCAN": {"on_each_member's_sign": {"agree": 4, "disagree": 0}, "on_each_pair's_order": {"agree": 6, "disagree": 0}, "mean_difference": -0.3, "mean_absolute_difference_as_percent_of_the_mean_size": 1.4, "mean_absolute_difference_in_changes_between_members_as_percent_of_their_mean_size": 8.1}, "PBEsol against r²SCAN": {"on_each_member's_sign": {"agree": 4, "disagree": 0}, "on_each_pair's_order": {"agree": 6, "disagree": 0}, "mean_difference": -1.24, "mean_absolute_difference_as_percent_of_the_mean_size": 5.8, "mean_absolute_difference_in_changes_between_members_as_percent_of_their_mean_size": 11.5}, "RPBE against r²SCAN": {"on_each_member's_sign": {"agree": 4, "disagree": 0}, "on_each_pair's_order": {"agree": 6, "disagree": 0}, "mean_difference": 1.01, "mean_absolute_difference_as_percent_of_the_mean_size": 4.7, "mean_absolute_difference_in_changes_between_members_as_percent_of_their_mean_size": 19.5}}}, {"quantity": "the lasting energy of the relaxed slab and of all that left it, in eV", "methods_and_checks": ["Single points in VASP on structures from one r²SCAN trajectory for each member, counted from the slab at rest and the projectile far away. All the methods share those structures, and what an impact leaves is partly chance, so their agreement doesn't make a jump between members a trend. No such energy has been checked against a measurement. The periodic cells are small, which can change what leaves and the damage. Such cells were tested against much larger ones with Ar, on a learned potential. Where either cell lost an atom off its top, both lost as many in about 70%. The counts of broken bonds differed by 28% of their mean. Bonds are judged by distance."], "members": [{"member": "Ne", "r²SCAN": 1.4, "r²SCAN+rVV10": 1.59, "PBEsol": 1.31, "RPBE": 0.48}, {"member": "Ar", "r²SCAN": 7.52, "r²SCAN+rVV10": 7.51, "PBEsol": 7.06, "RPBE": 6.67}, {"member": "Kr", "note": "Its own record lists a doubt.", "r²SCAN": 0.34, "r²SCAN+rVV10": 0.41, "PBEsol": 0.39, "RPBE": -0.08}, {"member": "Xe", "r²SCAN": 3.53, "r²SCAN+rVV10": 3.91, "PBEsol": 3.27, "RPBE": 1.75}], "agreement": {"margin": 0.3, "all methods": {"on_each_member's_sign": {"agree": 3, "disagree": 0, "too_close_to_tell": 1}, "on_each_pair's_order": {"agree": 6, "disagree": 0}}, "r²SCAN+rVV10 against r²SCAN": {"on_each_member's_sign": {"agree": 4, "disagree": 0}, "on_each_pair's_order": {"agree": 6, "disagree": 0}, "mean_difference": 0.158, "mean_absolute_difference_as_percent_of_the_mean_size": 5.1, "mean_absolute_difference_in_changes_between_members_as_percent_of_their_mean_size": 5.4}, "PBEsol against r²SCAN": {"on_each_member's_sign": {"agree": 4, "disagree": 0}, "on_each_pair's_order": {"agree": 6, "disagree": 0}, "mean_difference": -0.19, "mean_absolute_difference_as_percent_of_the_mean_size": 6.7, "mean_absolute_difference_in_changes_between_members_as_percent_of_their_mean_size": 7.2}, "RPBE against r²SCAN": {"on_each_member's_sign": {"agree": 3, "disagree": 0, "too_close_to_tell": 1}, "on_each_pair's_order": {"agree": 6, "disagree": 0}, "mean_difference": -0.992, "mean_absolute_difference_as_percent_of_the_mean_size": 31.0, "mean_absolute_difference_in_changes_between_members_as_percent_of_their_mean_size": 17.5}}}]}